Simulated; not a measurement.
{"reaction": "SiCl3(CH2CH2CH3) + HOSiH2OSiH2OH → SiCl2(CH2CH2CH3)(OSiH2OSiH2OH) + HCl", "site": "HOSiH2OSiH2OH stands for a pair of neighbouring silanols. The surface is silica.", "what": "Exchange. It was sought as a relay, in which the first OH binds to the molecule's centre and gives its H to the second OH, which gives its own to the ligand.", "about": "In area-selective deposition, unwanted growth often starts at a few sites or flaws of the surface that should stay bare. This is one first reaction at such a site, of a precursor, a fragment of one, an inhibitor, a co-reactant or a by-product. The second reactant is a small molecule that stands for one site of a surface, and its other groups only cap the bonds that would go on into the solid. It's free in the gas, so it lacks the solid's stiffness, crowding and neighbouring sites, and a cap that bends round and binds can set a value or a trend. Each molecule is taken as a monomer, though some dimerise, as many of Al's do. The entropies and rates are those of two free molecules, so they don't give a chance of sticking to a surface. The reaction was listed by rule, so the same pair may react faster in another way, and its molecules may never have been made. A complex may be held by a cap, and needn't be the lowest. Formulas show which atoms were joined at the start, and no multiple bonds.", "method": {"program": "PySCF 2.15.1, in Gaussian basis sets with density fitting. Elements beyond Kr have scalar-relativistic core potentials, and lighter ones no relativity.", "search": "The learned potential OrbMol-v2 searched each molecule's shapes, conformers and spins. It sought the path from random guesses with the bonds half made, and by drawing the free molecules together, and followed each saddle down on both sides. Isomers of one complex are taken to interconvert freely.", "structures": "The lowest few forms of each molecule and the lowest path's saddles were relaxed in ωB97X-D3(BJ), in def2-TZVP with def2-SVP on C and H. So were that path's intermediates, and the reactants' complex and the deepest one where the potential binds them by over 34 kJ/mol, in one whole spin. That functional also gave the harmonic vibrations (by finite differences), the dipoles, the Mayer bond orders and the Hirshfeld charges, whose free atoms are spherical, spin-restricted Hartree–Fock ones.", "energies": "Single points on those structures in def2-TZVPD, with no counterpoise correction. ωB97M-V is the main method, and each molecule has the spin that is lowest in it. Open shells are unrestricted, and so is a singlet saddle, pair's complex or molecule with a partly filled d shell, where ωB97X-D3(BJ) finds that lower. Those states were tested for stability only in that functional, from which the others start. The d⁰ molecules of Cr, Ru and Os were tested too, unless a doubt says otherwise, but are taken as open shells only where all four functionals prefer that by 8 kJ/mol or more, since exact exchange favours it. Other singlet molecules are restricted and untested. r²SCAN has no exact exchange, and usually puts barriers too low. Spin–orbit coupling is left out, but for the levels of free O, OH and halogen atoms, which are from separate first-order PBE0 runs in our DFT code.", "thermal_terms": "Ideal gases at 1 bar, of rigid rotors with unscaled harmonic vibrations, each in one conformer. The entropy of modes under about 100 cm⁻¹ is damped by Grimme's formula. All the methods share these terms.", "rates": "Transition-state theory from the free reactants over each saddle, with Eckart's tunnelling. That is in series with their meeting, as hard spheres 5 Å across, and with the products' parting, by detailed balance with such a meeting (or for a single product, with its falling apart at kT/h). They're forward rates, in the limit of high pressure, with any complex in a steady state. An error of 10 kJ/mol changes one eightfold at 300 °C. The shared entropies' error can be tenfold too, and isn't in the spread."}, "known_errors": ["Against measurements on small molecules, ωB97M-V missed three of our five marks. Its reaction enthalpies are off by 7 kJ/mol on average (8%) in 27 cases with no transition metal, which passed, and by 20 (24%) in 14 with one, which missed. Its 16 rates of abstraction are off threefold on average, which passed. Its 12 other rates are off twentyfold, and their changes between like cases by 106%, which missed. The worst are its only two of transition metals: Ti(NMe2)4 with NH3 is ten million times too slow, for no known reason, and Fe(CO)4 with H2, which changes spin, 20,000 times too fast. Its 20 activation energies are off by 7 kJ/mol (42%), which missed. In that order CCSD(T), which lacks that Ti case, is off by 6%, 16%, elevenfold, eightfold and 21%. Four more cases have no calculated rate. Nearly all the rates are of silanes and germanes, and none is of Mo, W, Ru, Rh or Ir, nor of an exchange between centres, a silylation, an addition to an oxo or a transfer of O.", "In 47 random cases with a rate, most of them small, a separate search from other random starts gave one over ten times higher in 1 (2%), by 300,000 times, and over ten times lower in 2.", "DFT refines only the potential's lowest saddle for a stage, unless that fails. ", "No site's model was checked against a measurement on a surface. So a small difference between two sites may be chance."], "molecules": {"SiCl3(CH2CH2CH3)": {"spin": "singlet", "reacting_bonds": ["Si–Cl 2.04 Å, order 1.20"], "charges_e": ["Si +0.36"], "dipole_D": 2.25, "symmetry_number": 1}, "HOSiH2OSiH2OH": {"spin": "singlet", "reacting_bonds": ["H–O 0.97 Å, order 0.93", "H–O 0.96 Å, order 0.94"], "dipole_D": 2.44, "symmetry_number": 1}, "SiCl2(CH2CH2CH3)(OSiH2OSiH2OH)": {"spin": "singlet", "reacting_bonds": ["Si–O 1.62 Å, order 1.22", "H–O 0.96 Å, order 0.92"], "charges_e": ["Si +0.44"], "dipole_D": 1.01, "symmetry_number": 1}, "HCl": {"spin": "singlet", "reacting_bonds": ["H–Cl 1.28 Å, order 0.99"], "dipole_D": 1.26, "symmetry_number": 1}}, "reaction_enthalpy_at_298_K_kJ_mol": {"ωB97M-V": -44.6, "PW6B95-D3(BJ)": -44.9, "PBE0-D3(BJ)": -39.8, "r²SCAN-D4": -42.7, "range": "5.1 kJ/mol, 12% of their mean size", "signs": "agree"}, "of_which_zero_point_kJ_mol": -8.0, "reaction_entropy_at_298_K_J_mol_K": -45.8, "ωB97M-V_reaction_free_energy_at_1_bar_kJ_mol": {"100 °C": -26.7, "200 °C": -21.0, "300 °C": -15.3, "400 °C": -9.5}, "paths": [{"whole_spin": "singlet", "tries": 256, "path": "The lowest found. A lower one may exist.", "stages": [{"saddle_between": "the reactants' complex and the products' complex, by descents in DFT", "imaginary_mode_cm-1": "393i", "enthalpy_over_the_free_reactants_at_298_K_kJ_mol": {"ωB97M-V": 57.1, "PW6B95-D3(BJ)": 58.1, "PBE0-D3(BJ)": 49.4, "r²SCAN-D4": 49.5, "range": "8.7 kJ/mol, 16% of their mean size", "signs": "agree"}, "of_which_zero_point_kJ_mol": -1.2, "entropy_at_298_K_J_mol_K": -226.5, "parting": ["Si–Cl 2.53 Å, order 0.53", "H–O 1.28 Å, order 0.35", "H–O 1.02 Å, order 0.77"], "forming": ["Si–O 1.71 Å, order 0.91", "H–Cl 1.94 Å, order 0.24", "H–O 1.14 Å, order 0.63"], "other_bonds_between_the_two": ["Cl–Si 2.96 Å, order 0.16"], "charge_on_the_first_reactants_atoms_e": -0.26, "structure_Å": "C 0.00 0.00 0.00; H 0.70 -0.25 0.82; H -0.03 -0.86 -0.69; H 0.42 0.86 -0.55; C -1.39 0.32 0.53; H -1.77 -0.54 1.11; H -1.33 1.18 1.23; C -2.39 0.66 -0.58; H -2.53 -0.21 -1.24; H -2.01 1.50 -1.19; Si -4.06 1.11 0.08; Cl -3.09 3.42 0.37; Cl -4.82 -0.93 0.24; Cl -5.48 1.88 -1.17; O -4.31 3.42 2.89; H -3.70 3.81 2.17; Si -3.72 2.76 4.35; H -2.26 2.94 4.37; H -4.40 3.44 5.46; O -4.18 1.20 4.25; Si -4.48 0.19 2.96; H -5.82 -0.39 3.16; H -3.38 -0.77 2.88; O -4.45 1.33 1.72; H -4.51 2.49 2.26"}], "lowest_complexes_found": [{"what": "the reactants' complex", "enthalpy_over_the_free_reactants_at_298_K_kJ_mol": {"ωB97M-V": -26.3, "PW6B95-D3(BJ)": -29.4, "PBE0-D3(BJ)": -26.6, "r²SCAN-D4": -24.5, "range": "4.9 kJ/mol, 18% of their mean size", "signs": "agree"}, "entropy_at_298_K_J_mol_K": -175.8, "parting": ["Si–Cl 2.05 Å, order 1.15", "H–O 0.97 Å, order 0.92", "H–O 0.96 Å, order 0.91"], "forming": ["Si–O 3.57 Å, order 0.00", "H–Cl 2.63 Å, order 0.04", "H–O 2.36 Å, order 0.03"], "charge_on_the_first_reactants_atoms_e": 0.07}]}], "rates": {"°C": [100, 200, 300, 400], "log10_rate_constant_cm3_per_molecule_and_s": {"ωB97M-V": [-26.2, -24.4, -23.1, -22.3], "PW6B95-D3(BJ)": [-26.4, -24.5, -23.2, -22.3], "PBE0-D3(BJ)": [-25.1, -23.5, -22.4, -21.7], "r²SCAN-D4": [-25.2, -23.5, -22.5, -21.7], "range": [1.3, 1.0, 0.8, 0.6]}, "ωB97M-V_log10_chance_per_collision": [-16.6, -14.9, -13.7, -12.8], "ωB97M-V_limited_at_300_°C_by": "a saddle", "ωB97M-V_tunnelling_factor_at_the_highest_saddle": [1.1, 1.1, 1.0, 1.0]}, "doubts": ["Only paths on which the neighbouring OH passes the proton on were sought here, and the direct one may be lower.", "Some of these results are doubtful; see the notes after them."], "notes_on_the_results": {"doubts": ["On the potential the singlet saddle's descent towards the reactants stops in a strained form, about 30 kJ/mol over them. The way between the two wasn't sought, so the barrier may be higher."]}, "run_times": ["search over shapes, conformers and spins, with the learned potential OrbMol-v2, 4 runs (2 to 23 atoms): 10 to 120 s each on 4 vCPUs (AMD EPYC, Intel Xeon).", "ωB97X-D3(BJ) relaxations and vibrations, and single points in four functionals, in PySCF, 2 runs (11 to 14 atoms): 267 to 528 s each on 8 vCPUs (AMD EPYC).", "ωB97X-D3(BJ) relaxations and vibrations, and single points in four functionals, in PySCF (23 atoms): 3,177 s on 16 vCPUs (AMD EPYC).", "ωB97X-D3(BJ) relaxations and vibrations, and single points in four functionals, in PySCF (2 atoms): 8 s on 4 vCPUs (AMD EPYC).", "search for a reaction's path, with the learned potential OrbMol-v2, 2 runs (25 atoms): 1,132 to 1,399 s each on 16 vCPUs (AMD EPYC).", "ωB97X-D3(BJ) saddle search and vibrations, and single points in four functionals, in PySCF (25 atoms): 7,821 s on 16 vCPUs (AMD EPYC).", "ωB97X-D3(BJ) relaxation of a complex, its vibrations, and single points in four functionals, in PySCF (25 atoms): 2,426 s on 16 vCPUs (AMD EPYC)."]}